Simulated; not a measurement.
{"formula": "LaMgSiH", "space_group": "P4/nmm", "property": "plasma frequency and Fermi velocity", "method": {"name": "r²SCAN", "program": "The DFT code and BoltzTraP2 26.3.1", "known_error": "In our tests on 28 metals, its plasma frequencies missed the measured ones by 13% in the median and were mostly too high, most of all in the magnets Fe and FeSn, at 1.7 and 2.6 times the measured."}, "notes": ["BoltzTraP2 interpolated the bands from 5819 irreducible k-points. The sums over the Fermi surface are at 300 K, without spin–orbit coupling. The plasma frequency is Drude's, unscreened. All electrons are taken to have one mean free path λ, which isn't calculated. Correlations that make electrons heavier are left out."], "caution": "Some of these results are doubtful; see the notes after them.", "values": {"plasma_frequency_eV": 0.68, "rms_fermi_velocity_1e5_m_per_s": 3.57, "resistivity_times_mean_free_path_1e-16_ohm_m2": 399, "lowest_plasma_frequency_eV": 0.65, "highest_plasma_frequency_eV": 0.7, "resistivity_times_mean_free_path_along_best_axis_1e-16_ohm_m2": 369, "resistivity_times_mean_free_path_along_worst_axis_1e-16_ohm_m2": 477}, "structure": {"origin_choice": 2, "cell": {"a": 4.31, "c": 8.072}, "sites": [["La", "2c", 0.25, 0.25, 0.3561], ["Mg", "2a", 0.75, 0.25, 0], ["Si", "2c", 0.25, 0.25, 0.791], ["H", "2b", 0.75, 0.25, 0.5]], "relaxed_in": "r²SCAN", "starting_structure": "a guess, made by putting other elements into another crystal's structure, and relaxing or resizing it with learned potentials"}, "ground_state": {"method": "r²SCAN", "program": "dft", "energy_above_hull_meV_per_atom": 0, "magnetic_order": "none"}, "notes_on_the_results": {"notes": ["The plasma frequency is 0.70 eV in the ab plane and 0.65 along c, with a root mean square of 0.68. On their own k-mesh, these sums have 0.026 states per eV and atom at the Fermi level.", "The resistivity times λ is 369 × 10⁻¹⁶ Ω m² in the ab plane and 477 along c, with a harmonic mean of 399.", "In this method it has few carriers, whose number rests on a slight overlap of the bands, so these figures are only rough.", "The remaining notes are on the crystal's structure and ground state.", "The ground state's bands, in r²SCAN, touch or overlap only slightly, and that functional can close a real gap."]}, "run_times": {"this_property": ["r²SCAN single point with band energies, 2 runs (8 atoms, 294 k-points): 16 s (bands at 140 k-points) and 19 s (bands at 60 k-points) on 4 vCPUs (Intel Xeon).", "r²SCAN single point with band energies, 10 runs (8 atoms, 294 k-points): from 3 s (bands at 320 k-points) to 39 s (bands at 2,909 k-points) on 16 vCPUs, summing to 2.6 min.", "BoltzTraP2, band interpolation and Boltzmann transport, 5 runs (8 atoms, 5 bands): from 2 s (60 irreducible k-points) to 43 s (2,156 irreducible k-points) on 4 vCPUs (AMD EPYC), summing to 59 s.", "BoltzTraP2, band interpolation and Boltzmann transport (8 atoms, 5 bands, 5,819 irreducible k-points): 3.1 min on 32 vCPUs (AMD EPYC).", "Together these used 2.5 vCPU-hours."]}}